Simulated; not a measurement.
{"formula": "PaSe4Br6", "space_group": "P-1", "property": "orbital make-up of the electronic states", "method": {"name": "r²SCAN+rVV10, with Löwdin's projections of the states", "program": "our DFT code", "known_error": "In our tests on 61 crystals, our DFT code and VASP agreed within 0.05 eV on a centre and 1 point on a share nine times in ten, but another choice of orbitals often changes a share by 10 to 60% of itself, and typically moves a centre by 0.1 eV, or by 0.3 for an early metal's d and 0.7 for a metal's p."}, "notes": ["Our DFT code projects the states on free atoms' orbitals, made orthogonal by Löwdin's method, and our own script averages over energy, so counts and shares are approximate.", "A shell's centre is the mean energy of the middle 80% of its filled states, over all its element's atoms, and its marks are the means around their 10% and 90% points. Its count includes its share of the bonds, so a formally empty shell has one too.", "Energies are from the valence-band top, and states are counted down to −12 eV, or −17 for Pa 6d, Se 4p and Br 4p. A shell may have gaps between its marks, so its centre is a mean and needn't be a level. Weight in a distant band can pull a mark far out, and the centre too.", "In reality the 5f states of Pa are much changed by spin–orbit coupling and by correlation, which are left out, so their figures are only a rough guide.", "The shares of the highest filled and the lowest empty state are means over any states that are degenerate with them. Those within 0.3 eV can differ, since a flatter band nearby can outweigh that state.", "The rest of the states lies in shells that aren't named, such as most elements' outer s, or in no orbital, as between the atoms. Most metals' empty p shells aren't projected on, so their neighbours' counts and shares take in part of that weight.", "The d shell of Pa is wide enough to take in part of the neighbours' states, so its weight in the filled states can be too high.", "These states are calculated without spin–orbit coupling, which would split Br 4p and Se 4p.", "The remaining notes are on the crystal's structure and ground state.", "Few compounds of Pa have been made, so a missing competing phase is likelier than usual.", "With spin–orbit coupling a gap in r²SCAN+rVV10 is usually too narrow, so it needn't be nearer the real one than the gap without.", "r²SCAN+rVV10 can choose the wrong magnetic order, or give one to a crystal that really has none."], "caution": "The crystal's structure or ground state is in some doubt; see the notes after the results.", "structure": {"cell": {"a": 6.589, "b": 6.775, "c": 8.453, "alpha": 93.03, "beta": 98.37, "gamma": 97.91}, "sites": [["Pa", "1a", 0, 0, 0], ["Se", "2i", 0.3076, 0.5291, 0.3567], ["Se", "2i", 0.3741, 0.2776, 0.5301], ["Br", "2i", 0.0823, 0.8284, 0.718], ["Br", "2i", 0.1966, 0.3484, 0.9287], ["Br", "2i", 0.3602, 0.9178, 0.1639]], "relaxed_in": "r²SCAN+rVV10", "starting_structure": "a guess, made by putting other elements into another crystal's structure, and relaxing or resizing it with learned potentials"}, "values": {"filled_shells": {"Pa 6d": {"electrons_per_atom": 2.6, "centre_eV": null, "lower_mark_eV": null, "upper_mark_eV": -2.9}, "Pa 5f": {"electrons_per_atom": 1.6, "centre_eV": -2.63, "lower_mark_eV": -3.2, "upper_mark_eV": -2.1}, "Se 4p": {"electrons_per_atom": 3.9, "centre_eV": null, "lower_mark_eV": null, "upper_mark_eV": -1.2}, "Br 4p": {"electrons_per_atom": 5.2, "centre_eV": -2.99, "lower_mark_eV": -4.3, "upper_mark_eV": -2.0}}, "shares_within_0.3_eV_of_the_valence_band_top_percent": {"Se 4p": 94, "Br 4p": 3, "Pa 5f": 2, "the rest": 1}, "shares_within_0.3_eV_of_the_conduction_band_bottom_percent": {"Pa 5f": 76, "Se 4p": 20, "Br 4p": 3, "the rest": 1}, "shares_of_the_highest_filled_state_percent": {"Se 4p": 94, "Br 4p": 3, "Pa 5f": 1, "Pa 6d": 1, "the rest": 1}, "shares_of_the_lowest_empty_state_percent": {"Se 4p": 64, "Pa 5f": 35, "Br 4p": 1, "the rest": 1}}, "ground_state": {"method": "r²SCAN+rVV10", "program": "our DFT code", "energy_above_hull_meV_per_atom": 10, "magnetic_order": "antiferromagnetic"}, "notes_on_the_results": {"notes": ["Part of Pa 6d lies far down, among the s bands, which pull its lower mark down to −15.4 eV, and can pull its centre too, which comes out at −5.59 eV, so neither is given as a value.", "Part of Se 4p lies far down, among the s bands, which pull its lower mark down to −7.9 eV, and can pull its centre too, which comes out at −3.75 eV, so neither is given as a value.", "The remaining notes are on the crystal's structure and ground state.", "The crystal's relaxation moved far from the starting structure.", "Each spin is spread over several atoms or lies between them. The spin density's absolute value adds up to 1.07 μB per formula unit, and the moments within atomic spheres, without their signs, to 0.54. The state that counts as parallel spins has a net moment of 1.00 μB per formula unit.", "In r²SCAN+rVV10, a gap as narrow as this crystal's is often half the real one, or less."]}, "run_times": {"this_property": ["Our DFT code, r²SCAN+rVV10 single point with density of states (22 atoms, 45 k-points, 270-point k-mesh for the density of states, spin-polarised): 3.5 min on 16 vCPUs (Intel Xeon)."]}}